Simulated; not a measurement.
{"series": "On oxides, a metal atom takes 3 Cl and then 1 NMe₃", "what_changes": "the surface", "about": "These values are gathered from the members' own records, and the series may have further members that aren't given here. A pair of members is compared in the methods that have both. The methods disagree on it if two put it in opposite orders, each by more than any stated margin, and it's otherwise too close to tell if one is within that margin. Signs are counted likewise. A percentage is null where the mean size is within the margin. Agreement between methods doesn't show that they're right.", "quantities": [{"quantity": "the energy to take up the last ligand, in eV", "methods_and_checks": ["A model of a step in thermal atomic layer etching. Materials and reagents are varied systematically, so this pair needn't be a known or workable etch. Each value is the energy of its equation's right side less the left, so a large positive one is a very unfavourable step. What isn't in square brackets is a gas. Each gas is the one written molecule, though some would condense or form dimers, as those of Al and Ga do strongly. Plane-wave PAW DFT, with no zero-point terms. Learned potentials proposed the structures, r²SCAN+rVV10 converged them, and any other method is a single point on those. RPBE has no dispersion term, so can put a state that dispersion binds, as it does a large adsorbed molecule, far too high. This sort of step hasn't been checked against measurements on surfaces. With two or more ligands on the atom, one search alone can miss a far lower form. "], "members": [{"member": "bare bixbyite In₂O₃(111)", "note": "No reliable value was found."}, {"member": "bare bixbyite Y₂O₃(111)", "note": "No reliable value was found."}, {"member": "bare α-Al₂O₃(0001)", "note": "[Al with 3 Cl, 3 H] + NMe₃ → [Al with 3 Cl and 1 NMe₃, 3 H]. With 3 Cl, the Al atom has moved 5.6 Å from its site. With 3 Cl and 1 NMe₃, the Al atom has moved 6.3 Å from its site, and is already partly removed. In r²SCAN+rVV10 the last NMe₃'s uptake costs energy. Only forms that hold it on this Al atom were counted, so that state may be a forced one, whose energy includes the cost of opening the site, or a lower form was missed. The bonds that tie the atom to the surface fall from 3 to 1. NMe₃ is trimethylamine. By a learned potential, the surface with 3 Cl and 1 NMe₃ on its Al atom and 3 H on its O atoms is metastable by about 3.5 eV.", "r²SCAN+rVV10": 1.34, "HSE06-D3(BJ)": 1.3, "rev-vdW-DF2": 1.35, "ωB97M-V": 1.25}, {"member": "bare β-Ga₂O₃(010)", "note": "[Ga with 3 Cl, 3 H] + NMe₃ → [Ga with 3 Cl and 1 NMe₃, 3 H]. With 3 Cl, 1 of the surface's own O has changed site. That state's energy includes this, on which the methods can differ much. With 3 Cl, the Ga atom has moved 3.7 Å from its site, and is already partly removed. With 3 Cl and 1 NMe₃, 2 of the surface's own O have changed site. That state's energy includes this, on which the methods can differ much. With 3 Cl and 1 NMe₃, the Ga atom has moved 4.3 Å from its site, and is already partly removed. With 3 Cl and 1 NMe₃, a ligand is mainly bonded to a neighbouring Ga atom. NMe₃ is trimethylamine. By a learned potential, the surface with 3 Cl and 1 NMe₃ on its Ga atom and 3 H on its O atoms is metastable by about 0.9 eV. The whole face can rebuild to a lower form.", "r²SCAN+rVV10": -0.89, "HSE06-D3(BJ)": -0.8, "rev-vdW-DF2": -0.8, "RPBE": 0.06, "ωB97M-V": -0.94}]}, {"quantity": "the energy for the atom to leave with its ligands, in eV", "methods_and_checks": ["A model of a step in thermal atomic layer etching. Materials and reagents are varied systematically, so this pair needn't be a known or workable etch. Each value is the energy of its equation's right side less the left, so a large positive one is a very unfavourable step. What isn't in square brackets is a gas. Each gas is the one written molecule, though some would condense or form dimers, as those of Al and Ga do strongly. Plane-wave PAW DFT, with no zero-point terms. Learned potentials proposed the structures, r²SCAN+rVV10 converged them, and any other method is a single point on those. RPBE has no dispersion term, so can put a state that dispersion binds, as it does a large adsorbed molecule, far too high. This sort of step hasn't been checked against measurements on surfaces. With two or more ligands on the atom, one search alone can miss a far lower form. "], "members": [{"member": "bare bixbyite In₂O₃(111)", "note": "No reliable value was found."}, {"member": "bare bixbyite Y₂O₃(111)", "note": "No reliable value was found."}, {"member": "bare α-Al₂O₃(0001)", "note": "[Al with 3 Cl and 1 NMe₃, 3 H] → [vacancy, 3 H] + AlCl₃(NMe₃). With 3 Cl and 1 NMe₃, the Al atom has moved 6.3 Å from its site, and is already partly removed. In r²SCAN+rVV10 the last NMe₃'s uptake costs energy. Only forms that hold it on this Al atom were counted, so that state may be a forced one, whose energy includes the cost of opening the site, or a lower form was missed. The bonds that tie the atom to the surface fall from 3 to 1. By a learned potential, the surface with 3 Cl and 1 NMe₃ on its Al atom and 3 H on its O atoms is metastable by about 3.5 eV.", "r²SCAN+rVV10": 2.35, "HSE06-D3(BJ)": 2.62, "rev-vdW-DF2": 2.12, "ωB97M-V": 2.4}, {"member": "bare β-Ga₂O₃(010)", "note": "[Ga with 3 Cl and 1 NMe₃, 3 H] → [vacancy, 3 H] + GaCl₃(NMe₃). With 3 Cl and 1 NMe₃, 2 of the surface's own O have changed site. That state's energy includes this, on which the methods can differ much. With 3 Cl and 1 NMe₃, the Ga atom has moved 4.3 Å from its site, and is already partly removed. With 3 Cl and 1 NMe₃, a ligand is mainly bonded to a neighbouring Ga atom. Around the vacancy, 1 of the surface's own O has changed site. That state's energy includes this, on which the methods can differ much. By a learned potential, the surface with 3 Cl and 1 NMe₃ on its Ga atom and 3 H on its O atoms is metastable by about 0.9 eV. The whole face can rebuild to a lower form.", "r²SCAN+rVV10": 2.93, "HSE06-D3(BJ)": 2.92, "rev-vdW-DF2": 2.39, "RPBE": 0.63, "ωB97M-V": 2.89}]}, {"quantity": "the energy of the whole removal from this site, in eV", "methods_and_checks": ["A model of a step in thermal atomic layer etching. Materials and reagents are varied systematically, so this pair needn't be a known or workable etch. Each value is the energy of its equation's right side less the left, so a large positive one is a very unfavourable step. What isn't in square brackets is a gas. Each gas is the one written molecule, though some would condense or form dimers, as those of Al and Ga do strongly. Plane-wave PAW DFT, with no zero-point terms. Learned potentials proposed the structures, r²SCAN+rVV10 converged them, and any other method is a single point on those. RPBE has no dispersion term, so can put a state that dispersion binds, as it does a large adsorbed molecule, far too high. This sort of step hasn't been checked against measurements on surfaces. With two or more ligands on the atom, one search alone can miss a far lower form. "], "members": [{"member": "bare bixbyite In₂O₃(111)", "note": "[surface] + 3 HCl + NMe₃ → [vacancy, 3 H] + InCl₃(NMe₃). Its own record lists a doubt.", "r²SCAN+rVV10": -2.94, "HSE06-D3(BJ)": -2.99, "rev-vdW-DF2": -2.72, "RPBE": -2.5, "ωB97M-V": -2.96}, {"member": "bare bixbyite Y₂O₃(111)", "note": "[surface] + 3 HCl + NMe₃ → [vacancy, 3 H] + YCl₃(NMe₃). Its own record lists a doubt.", "r²SCAN+rVV10": -1.95, "HSE06-D3(BJ)": -1.9, "rev-vdW-DF2": -1.74, "RPBE": -1.88, "ωB97M-V": -1.83}, {"member": "bare α-Al₂O₃(0001)", "note": "[surface] + 3 HCl + NMe₃ → [vacancy, 3 H] + AlCl₃(NMe₃).", "r²SCAN+rVV10": -3.34, "HSE06-D3(BJ)": -3.12, "rev-vdW-DF2": -2.99, "RPBE": -2.53, "ωB97M-V": -3.21}, {"member": "bare β-Ga₂O₃(010)", "note": "[surface] + 3 HCl + NMe₃ → [vacancy, 3 H] + GaCl₃(NMe₃). Around the vacancy, 1 of the surface's own O has changed site. That state's energy includes this, on which the methods can differ much. The whole face can rebuild to a lower form.", "r²SCAN+rVV10": -5.69, "HSE06-D3(BJ)": -5.66, "rev-vdW-DF2": -5.28, "RPBE": -4.98, "ωB97M-V": -5.64}], "agreement": {"margin": 0.03, "all methods but RPBE": {"on_each_member's_sign": {"agree": 4, "disagree": 0}, "on_each_pair's_order": {"agree": 6, "disagree": 0}}, "all methods": {"on_each_member's_sign": {"agree": 4, "disagree": 0}, "on_each_pair's_order": {"agree": 5, "disagree": 0, "too_close_to_tell": 1}}, "HSE06-D3(BJ) against r²SCAN+rVV10": {"on_each_member's_sign": {"agree": 4, "disagree": 0}, "on_each_pair's_order": {"agree": 6, "disagree": 0}, "mean_difference": 0.0625, "mean_absolute_difference_as_percent_of_the_mean_size": 2.5, "mean_absolute_difference_in_changes_between_members_as_percent_of_their_mean_size": 7.1}, "rev-vdW-DF2 against r²SCAN+rVV10": {"on_each_member's_sign": {"agree": 4, "disagree": 0}, "on_each_pair's_order": {"agree": 6, "disagree": 0}, "mean_difference": 0.297, "mean_absolute_difference_as_percent_of_the_mean_size": 8.5, "mean_absolute_difference_in_changes_between_members_as_percent_of_their_mean_size": 6.3}, "ωB97M-V against r²SCAN+rVV10": {"on_each_member's_sign": {"agree": 4, "disagree": 0}, "on_each_pair's_order": {"agree": 6, "disagree": 0}, "mean_difference": 0.07, "mean_absolute_difference_as_percent_of_the_mean_size": 2.3, "mean_absolute_difference_in_changes_between_members_as_percent_of_their_mean_size": 4.5}, "RPBE against r²SCAN+rVV10": {"on_each_member's_sign": {"agree": 4, "disagree": 0}, "on_each_pair's_order": {"agree": 5, "disagree": 0, "too_close_to_tell": 1}, "mean_difference": 0.508, "mean_absolute_difference_as_percent_of_the_mean_size": 14.6, "mean_absolute_difference_in_changes_between_members_as_percent_of_their_mean_size": 21.4}}}, {"quantity": "the energy of the whole removal from the bulk crystal, in eV", "methods_and_checks": ["A model of a step in thermal atomic layer etching. Materials and reagents are varied systematically, so this pair needn't be a known or workable etch. Each value is the energy of its equation's right side less the left, so a large positive one is a very unfavourable step. What isn't in square brackets is a gas. Each gas is the one written molecule, though some would condense or form dimers, as those of Al and Ga do strongly. Plane-wave PAW DFT, with no zero-point terms. Learned potentials proposed the structures, r²SCAN+rVV10 converged them, and any other method is a single point on those. RPBE has no dispersion term, so can put a state that dispersion binds, as it does a large adsorbed molecule, far too high. This sort of step hasn't been checked against measurements on surfaces. With two or more ligands on the atom, one search alone can miss a far lower form. "], "members": [{"member": "bare bixbyite In₂O₃(111)", "note": "[In's share of the crystal] + 3 HCl + NMe₃ → InCl₃(NMe₃) + 1.5 H₂O. It doesn't depend on the face. Its own record lists a doubt.", "r²SCAN+rVV10": -1.71, "HSE06-D3(BJ)": -1.85, "rev-vdW-DF2": -1.79, "RPBE": -2.19, "ωB97M-V": -1.78}, {"member": "bare bixbyite Y₂O₃(111)", "note": "[Y's share of the crystal] + 3 HCl + NMe₃ → YCl₃(NMe₃) + 1.5 H₂O. It doesn't depend on the face. Its own record lists a doubt.", "r²SCAN+rVV10": -0.54, "HSE06-D3(BJ)": -0.5, "rev-vdW-DF2": -0.49, "RPBE": -1.0, "ωB97M-V": -0.45}, {"member": "bare α-Al₂O₃(0001)", "note": "[Al's share of the crystal] + 3 HCl + NMe₃ → AlCl₃(NMe₃) + 1.5 H₂O. It doesn't depend on the face.", "r²SCAN+rVV10": -0.42, "HSE06-D3(BJ)": -0.35, "rev-vdW-DF2": -0.42, "RPBE": -0.83, "ωB97M-V": -0.37}, {"member": "bare β-Ga₂O₃(010)", "note": "[Ga's share of the crystal] + 3 HCl + NMe₃ → GaCl₃(NMe₃) + 1.5 H₂O. It doesn't depend on the face.", "r²SCAN+rVV10": -1.71, "HSE06-D3(BJ)": -1.78, "rev-vdW-DF2": -1.76, "RPBE": -2.06, "ωB97M-V": -1.7}], "agreement": {"margin": 0.03, "all methods but RPBE": {"on_each_member's_sign": {"agree": 4, "disagree": 0}, "on_each_pair's_order": {"agree": 5, "disagree": 0, "too_close_to_tell": 1}}, "all methods": {"on_each_member's_sign": {"agree": 4, "disagree": 0}, "on_each_pair's_order": {"agree": 5, "disagree": 0, "too_close_to_tell": 1}}, "HSE06-D3(BJ) against r²SCAN+rVV10": {"on_each_member's_sign": {"agree": 4, "disagree": 0}, "on_each_pair's_order": {"agree": 5, "disagree": 0, "too_close_to_tell": 1}, "mean_difference": -0.025, "mean_absolute_difference_as_percent_of_the_mean_size": 7.3, "mean_absolute_difference_in_changes_between_members_as_percent_of_their_mean_size": 14.7}, "rev-vdW-DF2 against r²SCAN+rVV10": {"on_each_member's_sign": {"agree": 4, "disagree": 0}, "on_each_pair's_order": {"agree": 5, "disagree": 0, "too_close_to_tell": 1}, "mean_difference": -0.02, "mean_absolute_difference_as_percent_of_the_mean_size": 4.1, "mean_absolute_difference_in_changes_between_members_as_percent_of_their_mean_size": 8.7}, "ωB97M-V against r²SCAN+rVV10": {"on_each_member's_sign": {"agree": 4, "disagree": 0}, "on_each_pair's_order": {"agree": 5, "disagree": 0, "too_close_to_tell": 1}, "mean_difference": 0.02, "mean_absolute_difference_as_percent_of_the_mean_size": 5.0, "mean_absolute_difference_in_changes_between_members_as_percent_of_their_mean_size": 10.3}, "RPBE against r²SCAN+rVV10": {"on_each_member's_sign": {"agree": 4, "disagree": 0}, "on_each_pair's_order": {"agree": 5, "disagree": 0, "too_close_to_tell": 1}, "mean_difference": -0.425, "mean_absolute_difference_as_percent_of_the_mean_size": 38.8, "mean_absolute_difference_in_changes_between_members_as_percent_of_their_mean_size": 8.7}}}]}